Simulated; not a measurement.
{"series": "Rh clusters on bare monoclinic HfO₂(-111)", "what_changes": "the number of atoms", "about": "These values are gathered from the members' own records, and the series may have further members that aren't given here. A pair of members is compared in the methods that have both. The methods disagree on it if two put it in opposite orders, each by more than any stated margin, and it's otherwise too close to tell if one is within that margin. Signs are counted likewise. A percentage is null where the mean size is within the margin. Agreement between methods doesn't show that they're right.", "quantities": [{"quantity": "binding of the last atom, against a lone adatom, in eV", "methods_and_checks": ["Slab DFT in our DFT code, on the lowest flat and heaped clusters that a search with learned potentials and DFT found. Each semilocal method relaxed those, and any hybrid's or VASP's values are single points. A positive binding is a gain. One that breaks or much stretches a bond of the slab counts as reacted, and is used only where no other was found, or where most clusters react. A cluster is heaped if an atom sits on top of others, or stands over 1.2 Å above one and clearly further from the slab, so an upright one counts. Any other is called flat, and can be tilted, puckered or even three-dimensional. Either may be a saddle. This method missed our own marks against measurements. In r²SCAN+rVV10, dimers' binding on metals had a median error of 47% (0.09 eV; always guessing the measured median gives 34%), too strong in 6 of 14, with the right sign in 10 of 11 changes over 0.1 eV. Lone atoms' binding, nearly all on metals, had a median error of 26% (0.53 eV; always guessing the measured median gives 15%), too strong in 21 of 26, with the right sign in 48 of 62 changes over 0.1 eV. Whether the flat cluster of six is the lower gave the observed wetting in 50 of 59 pairs, and wrongly said 'wets' in 9 and 'does not wet' in 0, while guessing that metals alone are wetted gets 50. No nitride, silica or passivated face was among these. The search can miss a form's lowest cluster, and the slab, its mesh or a sheet's cell can be too small. A search of twice the effort from another seed, on 25 random pairs whose surface mostly stays intact, ended over 0.1 eV lower for 8 of 129 structures and as much higher for 1 (by at most 1.2 eV, or 11% of that one's binding against free atoms). It found 6 forms that the first hadn't, and missed 3. With a denser mesh (and a metal one layer thicker) or a wider sheet, the binding per atom of 12 clusters of four against free atoms moved by at most 0.09 eV (2%). Heaped less flat moved by at most 0.11 eV (10% of its mean size), but for one case whose new search missed the lowest heap, by 2.0 eV."], "members": [{"member": "2 atoms", "note": "Its own record lists doubts.", "r²SCAN+rVV10": 1.32, "PBEsol": 1.66, "rev-vdW-DF2": 1.48, "HSE06+D3(BJ)": 1.21}, {"member": "3 atoms", "note": "Its own record lists doubts.", "r²SCAN+rVV10": 1.19, "PBEsol": 0.99, "rev-vdW-DF2": 0.9}, {"member": "4 atoms", "note": "Its own record lists doubts.", "r²SCAN+rVV10": 1.65, "PBEsol": 2.31, "rev-vdW-DF2": 2.27}, {"member": "5 atoms", "note": "Its own record lists doubts.", "r²SCAN+rVV10": 1.83, "PBEsol": 2.02, "rev-vdW-DF2": 1.93}, {"member": "6 atoms", "note": "Its own record lists doubts.", "r²SCAN+rVV10": 1.31, "PBEsol": 1.7, "rev-vdW-DF2": 1.51}], "agreement": {"margin": 0.05, "all methods": {"on_each_member's_sign": {"agree": 5, "disagree": 0}, "on_each_pair's_order": {"agree": 8, "disagree": 1, "too_close_to_tell": 1}}, "PBEsol against r²SCAN+rVV10": {"on_each_member's_sign": {"agree": 5, "disagree": 0}, "on_each_pair's_order": {"agree": 8, "disagree": 1, "too_close_to_tell": 1}, "mean_difference": 0.276, "mean_absolute_difference_as_percent_of_the_mean_size": 24.4, "mean_absolute_difference_in_changes_between_members_as_percent_of_their_mean_size": 118.5}, "rev-vdW-DF2 against r²SCAN+rVV10": {"on_each_member's_sign": {"agree": 5, "disagree": 0}, "on_each_pair's_order": {"agree": 8, "disagree": 1, "too_close_to_tell": 1}, "mean_difference": 0.158, "mean_absolute_difference_as_percent_of_the_mean_size": 18.8, "mean_absolute_difference_in_changes_between_members_as_percent_of_their_mean_size": 118.5}}}, {"quantity": "energy per atom over the bulk metal, in eV", "methods_and_checks": ["Slab DFT in our DFT code, on the lowest flat and heaped clusters that a search with learned potentials and DFT found. Each semilocal method relaxed those, and any hybrid's or VASP's values are single points. A positive binding is a gain. One that breaks or much stretches a bond of the slab counts as reacted, and is used only where no other was found, or where most clusters react. A cluster is heaped if an atom sits on top of others, or stands over 1.2 Å above one and clearly further from the slab, so an upright one counts. Any other is called flat, and can be tilted, puckered or even three-dimensional. Either may be a saddle. This method missed our own marks against measurements. In r²SCAN+rVV10, dimers' binding on metals had a median error of 47% (0.09 eV; always guessing the measured median gives 34%), too strong in 6 of 14, with the right sign in 10 of 11 changes over 0.1 eV. Lone atoms' binding, nearly all on metals, had a median error of 26% (0.53 eV; always guessing the measured median gives 15%), too strong in 21 of 26, with the right sign in 48 of 62 changes over 0.1 eV. Whether the flat cluster of six is the lower gave the observed wetting in 50 of 59 pairs, and wrongly said 'wets' in 9 and 'does not wet' in 0, while guessing that metals alone are wetted gets 50. No nitride, silica or passivated face was among these. The search can miss a form's lowest cluster, and the slab, its mesh or a sheet's cell can be too small. A search of twice the effort from another seed, on 25 random pairs whose surface mostly stays intact, ended over 0.1 eV lower for 8 of 129 structures and as much higher for 1 (by at most 1.2 eV, or 11% of that one's binding against free atoms). It found 6 forms that the first hadn't, and missed 3. With a denser mesh (and a metal one layer thicker) or a wider sheet, the binding per atom of 12 clusters of four against free atoms moved by at most 0.09 eV (2%). Heaped less flat moved by at most 0.11 eV (10% of its mean size), but for one case whose new search missed the lowest heap, by 2.0 eV."], "members": [{"member": "2 atoms", "note": "Its own record lists doubts.", "r²SCAN+rVV10": 2.44, "PBEsol": 2.6, "rev-vdW-DF2": 2.49}, {"member": "3 atoms", "note": "Its own record lists doubts.", "r²SCAN+rVV10": 2.26, "PBEsol": 2.55, "rev-vdW-DF2": 2.44}, {"member": "4 atoms", "note": "Its own record lists doubts.", "r²SCAN+rVV10": 2.06, "PBEsol": 2.19, "rev-vdW-DF2": 2.07}, {"member": "5 atoms", "note": "Its own record lists doubts.", "r²SCAN+rVV10": 1.9, "PBEsol": 2.03, "rev-vdW-DF2": 1.92}, {"member": "6 atoms", "note": "Its own record lists doubts.", "r²SCAN+rVV10": 1.88, "PBEsol": 1.98, "rev-vdW-DF2": 1.88}], "agreement": {"margin": 0.04, "all methods": {"on_each_member's_sign": {"agree": 5, "disagree": 0}, "on_each_pair's_order": {"agree": 9, "disagree": 0, "too_close_to_tell": 1}}, "PBEsol against r²SCAN+rVV10": {"on_each_member's_sign": {"agree": 5, "disagree": 0}, "on_each_pair's_order": {"agree": 9, "disagree": 0, "too_close_to_tell": 1}, "mean_difference": 0.162, "mean_absolute_difference_as_percent_of_the_mean_size": 7.7, "mean_absolute_difference_in_changes_between_members_as_percent_of_their_mean_size": 27.7}, "rev-vdW-DF2 against r²SCAN+rVV10": {"on_each_member's_sign": {"agree": 5, "disagree": 0}, "on_each_pair's_order": {"agree": 9, "disagree": 0, "too_close_to_tell": 1}, "mean_difference": 0.052, "mean_absolute_difference_as_percent_of_the_mean_size": 2.5, "mean_absolute_difference_in_changes_between_members_as_percent_of_their_mean_size": 27.0}}}, {"quantity": "heaped less flat, for the whole cluster (positive if flat is lower), in eV", "methods_and_checks": ["Slab DFT in our DFT code, on the lowest flat and heaped clusters that a search with learned potentials and DFT found. Each semilocal method relaxed those, and any hybrid's or VASP's values are single points. A positive binding is a gain. One that breaks or much stretches a bond of the slab counts as reacted, and is used only where no other was found, or where most clusters react. A cluster is heaped if an atom sits on top of others, or stands over 1.2 Å above one and clearly further from the slab, so an upright one counts. Any other is called flat, and can be tilted, puckered or even three-dimensional. Either may be a saddle. This method missed our own marks against measurements. In r²SCAN+rVV10, dimers' binding on metals had a median error of 47% (0.09 eV; always guessing the measured median gives 34%), too strong in 6 of 14, with the right sign in 10 of 11 changes over 0.1 eV. Lone atoms' binding, nearly all on metals, had a median error of 26% (0.53 eV; always guessing the measured median gives 15%), too strong in 21 of 26, with the right sign in 48 of 62 changes over 0.1 eV. Whether the flat cluster of six is the lower gave the observed wetting in 50 of 59 pairs, and wrongly said 'wets' in 9 and 'does not wet' in 0, while guessing that metals alone are wetted gets 50. No nitride, silica or passivated face was among these. The search can miss a form's lowest cluster, and the slab, its mesh or a sheet's cell can be too small. A search of twice the effort from another seed, on 25 random pairs whose surface mostly stays intact, ended over 0.1 eV lower for 8 of 129 structures and as much higher for 1 (by at most 1.2 eV, or 11% of that one's binding against free atoms). It found 6 forms that the first hadn't, and missed 3. With a denser mesh (and a metal one layer thicker) or a wider sheet, the binding per atom of 12 clusters of four against free atoms moved by at most 0.09 eV (2%). Heaped less flat moved by at most 0.11 eV (10% of its mean size), but for one case whose new search missed the lowest heap, by 2.0 eV."], "members": [{"member": "3 atoms", "note": "Its own record lists doubts.", "r²SCAN+rVV10": 0.37, "PBEsol": 0.13, "rev-vdW-DF2": -0.05}, {"member": "4 atoms", "note": "Its own record lists doubts.", "r²SCAN+rVV10": -0.42, "PBEsol": -0.82, "rev-vdW-DF2": -0.63, "HSE06+D3(BJ)": -0.54}, {"member": "5 atoms", "note": "Its own record lists doubts.", "r²SCAN+rVV10": -1.12, "PBEsol": -1.47, "rev-vdW-DF2": -1.35}, {"member": "6 atoms", "note": "Its own record lists doubts.", "r²SCAN+rVV10": -1.11, "PBEsol": -1.5, "rev-vdW-DF2": -1.39, "HSE06+D3(BJ)": -0.83}], "agreement": {"margin": 0.05, "all methods": {"on_each_member's_sign": {"agree": 3, "disagree": 0, "too_close_to_tell": 1}, "on_each_pair's_order": {"agree": 5, "disagree": 0, "too_close_to_tell": 1}}, "PBEsol against r²SCAN+rVV10": {"on_each_member's_sign": {"agree": 4, "disagree": 0}, "on_each_pair's_order": {"agree": 5, "disagree": 0, "too_close_to_tell": 1}, "mean_difference": -0.345, "mean_absolute_difference_as_percent_of_the_mean_size": 45.7, "mean_absolute_difference_in_changes_between_members_as_percent_of_their_mean_size": 10.1}, "rev-vdW-DF2 against r²SCAN+rVV10": {"on_each_member's_sign": {"agree": 3, "disagree": 0, "too_close_to_tell": 1}, "on_each_pair's_order": {"agree": 5, "disagree": 0, "too_close_to_tell": 1}, "mean_difference": -0.285, "mean_absolute_difference_as_percent_of_the_mean_size": 37.7, "mean_absolute_difference_in_changes_between_members_as_percent_of_their_mean_size": 13.2}, "HSE06+D3(BJ) against r²SCAN+rVV10": {"on_each_member's_sign": {"agree": 2, "disagree": 0}, "on_each_pair's_order": {"agree": 1, "disagree": 0}, "mean_difference": 0.08, "mean_absolute_difference_as_percent_of_the_mean_size": 26.1, "mean_absolute_difference_in_changes_between_members_as_percent_of_their_mean_size": 58.0}}}]}